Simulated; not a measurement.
{"formula": "CaHfTi2O7", "space_group": "P-1", "property": "effective masses", "method": {"name": "r²SCAN without spin–orbit coupling or phonons, as the bare bands' conductivity masses, averaged over each edge's carriers at 300 K", "program": "The DFT code and BoltzTraP2 26.3.1"}, "notes": ["A carrier's mass is the harmonic mean over directions.", "The distance to the next band is the least at one k-point, among the states within 0.1 eV of the edge.", "Values are capped at 50 mₑ. A heavier mass is only rough, and the interpolation's noise can make it far too light.", "Coordinates of k are in the reciprocal axes of the conventional cell.", "The remaining notes are on the crystal's structure and ground state.", "In a wide-gap oxide of Ti, V, Nb, Ta, Mo or W, the gap in r²SCAN is typically 0 to 15% below the measured edge of absorption, by our tests."], "caution": "Some of these results are doubtful; see the notes after them.", "values": {"electron_mass_mₑ": 7.8, "electron_masses_by_direction_mₑ": {"at 6° from the normal to the bc plane": 4.5, "along b": 6.2, "normal to the ab plane": "over 50"}, "electron_density_of_states_mass_mₑ": 14, "effective_density_of_conduction_states_at_300_K_per_cm3": 1.3e+21, "conduction_bottom_at": "near k = (0.56, 0.22, 0.11)", "distance_to_the_next_conduction_band_eV": 0.0, "hole_mass_mₑ": 5.4, "hole_masses_by_direction_mₑ": {"at 9° from [011]": 3.6, "at 18° from [11−1]": 6.6, "at 9° from [1−10]": 7.7}, "hole_density_of_states_mass_mₑ": 6.3, "effective_density_of_valence_states_at_300_K_per_cm3": 4e+20, "valence_top_at": "Γ", "distance_to_the_next_valence_band_eV": 0.0}, "structure": {"cell": {"a": 7.188, "b": 7.216, "c": 11.335, "alpha": 81.03, "beta": 80.87, "gamma": 60.64}, "sites": [["Ca", "2i", 0.0002, 0.2451, 0.0095], ["Ca", "2i", 0.2527, 0.4995, 0.4998], ["Hf", "2i", 0.2544, 0.9989, 0.4756], ["Hf", "2i", 0.4993, 0.7551, 0.9739], ["Ti", "2i", 0.0838, 0.4774, 0.2531], ["Ti", "2i", 0.1272, 0.8768, 0.2454], ["Ti", "2i", 0.3589, 0.6341, 0.7475], ["Ti", "2i", 0.374, 0.1287, 0.7515], ["O", "2i", 0.0381, 0.882, 0.4178], ["O", "2i", 0.0666, 0.2226, 0.7858], ["O", "2i", 0.0775, 0.838, 0.7825], ["O", "2i", 0.1111, 0.3256, 0.4015], ["O", "2i", 0.1655, 0.3927, 0.1032], ["O", "2i", 0.2111, 0.8764, 0.0706], ["O", "2i", 0.2444, 0.4458, 0.7219], ["O", "2i", 0.2991, 0.5553, 0.2784], ["O", "2i", 0.3397, 0.9248, 0.2933], ["O", "2i", 0.3774, 0.1166, 0.5823], ["O", "2i", 0.3798, 0.705, 0.5734], ["O", "2i", 0.3808, 0.1247, 0.9207], ["O", "2i", 0.3841, 0.5344, 0.9163], ["O", "2i", 0.4438, 0.8353, 0.792]], "relaxed_in": "r²SCAN", "starting_structure": "a guess, made by putting other elements into another crystal's structure, and relaxing or resizing it with learned potentials"}, "ground_state": {"method": "r²SCAN", "program": "dft", "energy_above_hull_meV_per_atom": 0, "magnetic_order": "none"}, "notes_on_the_results": {"notes": ["Electrons, whose edge lies at a point near k = (0.56, 0.22, 0.11): 4.51 mₑ at 6° from the normal to the bc plane, 6.23 along b and 250 normal to the ab plane, with a harmonic mean of 7.76. Their density-of-states mass, with all bands and valleys, is 14.2 mₑ. At the edge's own wavevector, the next band lies 0.01 eV higher. Among the states within 0.1 eV of the edge, that vertical distance falls to zero.", "HSE06 puts the valence top at zone-boundary point k = (0.5, 0.5, 0.5), so the holes' masses may differ from these."], "on_the_method": {"known_error": "We have no test on bands as narrow as its electrons' and holes', whose masses depend strongly on the functional, and whose real carriers often hop as small polarons."}}, "run_times": {"this_property": ["r²SCAN single point with band energies, 6 runs (44 atoms, 24 k-points): from 9 s (bands at 1 k-point) to 2.2 min (bands at 262 k-points) on 16 vCPUs (AMD EPYC), summing to 8.9 min.", "BoltzTraP2, band interpolation and Boltzmann transport (44 atoms, 20 bands, 581 irreducible k-points): 10 s on 4 vCPUs (AMD EPYC).", "Together these used 2.4 vCPU-hours."]}}